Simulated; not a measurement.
{"property": "local vibrational modes of a defect", "host": "α-Al₂O₃", "formula": "Al2O3", "defect": "a vacancy of O paired with an interstitial H", "symbol": "v_O–H_i", "charge": "-3", "space_group_of_the_host": "R-3c", "series": ["Local modes of an interstitial H paired with another defect, in α-Al₂O₃", "Local modes of v_O–H_i in α-Al₂O₃, by charge", "Local modes of v_O–H_i(-3) across hosts"], "method": "Every value is calculated by DFT, and not measured, in the plane-wave PAW program VASP 6.6.1, and is in the meta-GGA r²SCAN unless it's under another method's name. The cell has 80 sites, on the lattice of r²SCAN in our DFT code, with one mean-value k-point, a cutoff of 500 eV and the PAW files Al, H_GW and O_GW_new. Its charge has a uniform background, and its forces no correction for that. Each run began with a rough one in PBEsol, from neutral atoms, whose mismatch in charge can set off a BRMIX warning there. The form and spin that it starts from were the lowest at this charge in HSE06, in a search of many sites, shapes and spins in our DFT code, on an earlier build, in which this charge is stable for some Fermi levels. That leaves out states whose carrier spreads into the host's bands. Such a search misses a lower form in about 4% of cases. r²SCAN relaxed that start, and moved the light atom (H#1) by ±0.02 Å along three axes. The other force constants began as the perfect supercell's in r²SCAN, with guessed springs for new bonds. Those that a local mode needs were then calculated, by further moves along it, until at least 95% of it lay along calculated moves. That analysis is by our own code. To compare methods, the screened hybrid HSE06 and the GGAs PBEsol and RPBE were each set to relax the defect in that cell, and to move it there along the highest of those modes, up to three (only the highest of a degenerate set), allowing for a small change in their shape. As a check, r²SCAN did the same in a larger cell, of 190 sites. All keep that one lattice. Each method's own would change its values. There is no dispersion term, spin–orbit coupling, temperature or zero-point expansion of the lattice.", "lab_check": "For modes of H, r²SCAN passed a check against 43 measured lines, mostly stretches, in Si, Ge, III–V and II–VI compounds and oxides. Taking the anharmonic fundamental where one is given, it was 3.3% off on average and 12% at worst, and its changes between defects in one host were 15% off, with the right sign in all 61 that were over 3%. Ten of those stretches have only a harmonic value, which was 5% too high on average. With the same anharmonic shifts, HSE06 was about 4% off (mostly too high), PBEsol 6% (mostly too low) and RPBE 3%. Over both H and heavier atoms, 45 isotope shifts were 4.6% off. Most of the measured lines were read in abstracts, reviews and tables, and no mode in a gap of the host's bands was among them.", "known_error": "In 95 defects in oxides, nitrides and other crystals with wide gaps, a cell of about twice this size changed local modes by 0.5% on average and 2.6% at most, but for one that relaxed otherwise. A 2×2×2 k-mesh changed those of about 120 defects by 0.2% on average and 3% at most. Harder PAW files at 950 eV changed 115 defects' modes by 0.5% on average and 7% at most. Moving every atom changed three defects' by at most 0.2%. A mode near a band's edge can count as local in one cell and not in another, and one can be missed if it's weakly localised, above all in a gap, or if it lies mostly on a displaced neighbour. Under 1,000 cm⁻¹ HSE06's values, which come from its forces, are now and then rough. ", "definitions": "A local mode here lies outside the perfect crystal's phonon bands (over 1% above their top, or in a gap and 2.5% clear of them), and has at least 30% of its kinetic energy on the light atoms and their neighbours. The defect's other atoms may have modes of their own, which are given apart, and only where they were calculated and lie over 2% above the bands. The point group is that of the atoms within about 3 Å of the defect, to 0.05 Å. Modes that it makes degenerate are given as one, at their mean, since the cell's shape and its k-points can split them, and can lower the point group too. Wavenumbers are harmonic unless they're called anharmonic, and are for each element's commonest isotope. Whether a mode shows in infrared absorption or Raman scattering isn't calculated. A light atom's force constants and own wavenumbers are with every other atom held, along its three principal axes, and aren't lines of a spectrum. Its quartiles are those of the wavenumbers among which its kinetic energy along that axis is shared once all atoms move. Inside the host's bands these are rough, since they rest mostly on the perfect crystal's force constants, and are no sharp lines. A small v is a vacancy.", "notes": ["In the search this charge was not stable in r²SCAN, so it may not occur in equilibrium."], "structure_in_r²SCAN": {"shape": "One H lies between the sites, with 2 Al at 1.58 to 1.66 Å. A 4-fold site of O is empty, 1.10 Å from the H. Of the host's other atoms, these have drawn together: Al–Al from 3.22 to 2.58 Å, Al–Al from 3.50 to 2.55 Å and Al–Al from 3.85 to 2.58 Å. Of the host's other atoms, these have drawn apart: O–Al from 1.97 to 2.99 Å, O–Al from 1.97 to 2.60 Å and O–Al from 1.97 to 2.67 Å.", "point_group": "C1", "atoms_Å": {"H#1": "0.000 0.000 0.000", "Al#2": "-0.307 -0.741 1.366", "Al#3": "0.125 1.607 0.378"}, "largest_force_left_eV/Å": 0.008}, "electrons_in_r²SCAN": {"net_spin_μB": 0, "least_gap_within_one_spin_at_the_k_point_eV": 2.31, "energies_of_other_net_spins_above_it_unrelaxed_eV": {"2 μB": 1.62}}, "top_of_the_host's_phonon_bands_in_r²SCAN": "877 cm⁻¹, from the force constants of a perfect cell of 190 sites. Those lack the long-range field of the longest longitudinal optical waves, which may lie higher, or in a gap. Without that field a gap among the optical bands can also close, and a mode in it then isn't listed.", "local_modes": [{"r²SCAN_wavenumber_cm⁻¹": 1957, "degeneracy": 1, "lies": "123% above the host's phonon bands", "shares_of_its_kinetic_energy": {"H#1": 0.97}, "moves_for_a_longest_of_1": {"H#1": "0.21 0.81 -0.55"}, "changes_of_bonds_with_those_moves": {"H#1–Al#2": 0.92, "H#1–Al#3": -0.68}, "direction_of_H#1's_move": "57° from the c axis", "isotopes_in_r²SCAN": [{"change": "D in place of H at H#1", "wavenumber_cm⁻¹": 1403, "shift_cm⁻¹": -554.4, "ratio_of_H's_to_D's": 1.395}], "by_method_cm⁻¹": {"r²SCAN": 1957, "HSE06": 1956, "PBEsol": 1752, "RPBE": 1852, "r²SCAN in the larger cell": 1930}, "methods'_range_as_%_of_their_mean": 10.9}, {"r²SCAN_wavenumber_cm⁻¹": 1525, "degeneracy": 1, "lies": "74% above the host's phonon bands", "shares_of_its_kinetic_energy": {"H#1": 0.96}, "moves_for_a_longest_of_1": {"H#1": "-0.11 -0.55 -0.83"}, "changes_of_bonds_with_those_moves": {"H#1–Al#2": 0.46, "H#1–Al#3": 0.75}, "direction_of_H#1's_move": "34° from the c axis", "isotopes_in_r²SCAN": [{"change": "D in place of H at H#1", "wavenumber_cm⁻¹": 1104, "shift_cm⁻¹": -421.1, "ratio_of_H's_to_D's": 1.381}], "by_method_cm⁻¹": {"r²SCAN": 1525, "HSE06": 1505, "PBEsol": 1486, "RPBE": 1520, "r²SCAN in the larger cell": 1510}, "methods'_range_as_%_of_their_mean": 2.6}, {"r²SCAN_wavenumber_cm⁻¹": 1002, "degeneracy": 1, "lies": "14% above the host's phonon bands", "motion": "H#1 moves across its bonds to Al#2 and Al#3: a bend, or wag.", "shares_of_its_kinetic_energy": {"H#1": 0.87}, "moves_for_a_longest_of_1": {"H#1": "0.97 -0.23 0.02"}, "changes_of_bonds_with_those_moves": {"H#1–Al#3": 0.15}, "direction_of_H#1's_move": "89° from the c axis", "isotopes_in_r²SCAN": [{"change": "D in place of H at H#1", "no_value": "It then mixes with other modes, or no longer counts as local."}], "by_method_cm⁻¹": {"r²SCAN": 1002, "HSE06": 993, "PBEsol": 943, "RPBE": 972, "r²SCAN in the larger cell": 995}, "methods'_range_as_%_of_their_mean": 6.0}], "light_atoms_in_r²SCAN": [{"atom": "H#1", "neighbours_Å": {"Al#2": 1.584, "Al#3": 1.655}, "angle_between_them_°": 106, "principal_axes": [{"axis": "-0.21 -0.81 0.54", "force_constant_eV/Å²": 13.9, "own_wavenumber_cm⁻¹": 1933, "quartiles_cm⁻¹": [1960, 1960, 1960]}, {"axis": "0.11 0.53 0.84", "force_constant_eV/Å²": 8.28, "own_wavenumber_cm⁻¹": 1495, "quartiles_cm⁻¹": [1530, 1530, 1530]}, {"axis": "0.97 -0.24 0.03", "force_constant_eV/Å²": 3.4, "own_wavenumber_cm⁻¹": 958, "quartiles_cm⁻¹": [1000, 1000, 1000]}], "harmonic_zero_point_energy_saved_by_D_meV": 78}], "bonds_by_method_Å": {"H#1–Al#2": {"r²SCAN": 1.584, "HSE06": 1.583, "PBEsol": 1.624, "RPBE": 1.601, "r²SCAN in the larger cell": 1.591}}, "host_crystal": {"primitive_cell_Å": ["-4.7596 0.0000 0.0000", "2.3798 -4.1219 0.0000", "-2.3798 1.3740 4.3321"], "supercell_matrices": {"80 sites": [[-2, -2, 0], [-2, 0, 0], [0, 0, -2]]}}, "run_times": ["r²SCAN relaxation, force constants and local modes, in VASP, in the small cell (80 atoms): 1,269 s on 16 vCPUs (Intel Xeon).", "HSE06 relaxation and displacements, in VASP, in the small cell (80 atoms): 1,908 s on 16 vCPUs (AMD EPYC).", "PBEsol relaxation and displacements, in VASP, in the small cell (80 atoms): 399 s on 16 vCPUs (AMD EPYC).", "RPBE relaxation and displacements, in VASP, in the small cell (80 atoms): 302 s on 16 vCPUs (AMD EPYC).", "r²SCAN relaxation and displacements, in VASP, in the main cell (190 atoms): 3,081 s on 16 vCPUs (AMD EPYC).", "r²SCAN single point at another spin, in VASP, in the small cell (80 atoms): 100 s on 16 vCPUs (AMD EPYC)."]}